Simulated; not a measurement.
{"formula": "Sr5Ti2N6", "space_group": "P-1", "property": "band gap", "method": {"name": "HSE06, without phonons or spin–orbit coupling, but for the values that name the coupling", "program": "dft", "known_error": "In our tests on 150 semiconductors to which it gave 1 to 4 eV, HSE06 missed the measured gap by 0.3 eV on average, and was up to about 1 eV too narrow in ionic ones."}, "notes": ["Coordinates of k are in the reciprocal axes of the conventional cell."], "caution": "The crystal's structure or ground state is in some doubt; see the notes after the results.", "values": {"band_gap_eV": 2.41, "gap_type": "indirect", "valence_top_at": "zone-boundary point k = (0, 0.5, −0.5)", "conduction_bottom_at": "Γ", "least_direct_gap_eV": 2.73, "least_direct_gap_at": "Γ", "band_gap_with_spin_orbit_eV": 2.42}, "structure": {"cell": {"a": 6.194, "b": 9.22, "c": 9.28, "alpha": 106.29, "beta": 103.01, "gamma": 107.67}, "sites": [["Sr", "2i", 0.0352, 0.2096, 0.0392], ["Sr", "2i", 0.1429, 0.3536, 0.4402], ["Sr", "2i", 0.1862, 0.9339, 0.3969], ["Sr", "2i", 0.1872, 0.4922, 0.8554], ["Sr", "2i", 0.4422, 0.0901, 0.871], ["Ti", "2i", 0.4226, 0.6497, 0.3034], ["Ti", "2i", 0.4582, 0.7422, 0.7044], ["N", "2i", 0.2209, 0.6713, 0.136], ["N", "2i", 0.2396, 0.7654, 0.8127], ["N", "2i", 0.2565, 0.0637, 0.1928], ["N", "2i", 0.2587, 0.1912, 0.65], ["N", "2i", 0.2822, 0.6835, 0.4763], ["N", "2i", 0.4503, 0.4344, 0.262]], "relaxed_in": "r²SCAN", "starting_structure": "a guess, made by putting other elements into another crystal's structure, and relaxing or resizing it with learned potentials"}, "ground_state": {"method": "r²SCAN", "program": "dft", "energy_above_hull_meV_per_atom": 0, "band_gap_eV": 1.9, "magnetic_order": "none"}, "notes_on_the_results": {"notes": ["The gap with spin–orbit coupling is HSE06's, plus the 0.01 eV that the coupling adds to the gap in r²SCAN on this structure.", "The remaining notes are on the crystal's structure and ground state.", "Learned potentials relaxed some other structures of this formula and put them higher, and DFT didn't calculate them, so one may still be lower."]}, "run_times": {"this_property": ["HSE06 single point with band energies (26 atoms, 24 k-points, bands at 4 k-points): 31 s on 32 vCPUs (AMD EPYC).", "r²SCAN+SOC single point with band energies (26 atoms, 24 k-points, with a search for the band edges over many further k-points): 41 s on 16 vCPUs (AMD EPYC).", "Together these used 27 vCPU-minutes.", "Of these, the runs added for a study of the band edges with spin–orbit coupling (methods run: r²SCAN+SOC) used 11 vCPU-minutes.", "A calculation may also rest on runs that weren't added for it."]}}